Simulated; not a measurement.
{"formula": "FrLi3S2", "space_group": "C2/m", "property": "band gap", "method": {"name": "HSE06, without phonons or spin–orbit coupling, but for the values that name the coupling", "program": "dft", "known_error": "In our tests on 150 semiconductors to which it gave 1 to 4 eV, HSE06 missed the measured gap by 0.3 eV on average, and was up to about 1 eV too narrow in ionic ones."}, "notes": ["The change that spin–orbit coupling makes to the gap is from HSE06 made self-consistent with it.", "The remaining notes are on the crystal's structure and ground state.", "Nearly all the compounds of Fr from which the hull is built are copies of like elements' compounds, so a missing competing phase is likelier than usual."], "structure": {"cell": {"a": 16.196, "b": 4.216, "c": 8.546, "beta": 112.04}, "sites": [["Fr", "4i", 0.1352, 0, 0.0418], ["Li", "4i", 0.0619, 0, 0.3913], ["Li", "4i", 0.311, 0, 0.5437], ["Li", "4i", 0.4061, 0, 0.3752], ["S", "4i", 0.1894, 0, 0.6414], ["S", "4i", 0.4726, 0, 0.7185]], "relaxed_in": "r²SCAN", "starting_structure": "a guess, made by putting other elements into another crystal's structure, with its cell estimated from like compounds, by learned potentials and a fit to DFT's volumes"}, "values": {"band_gap_eV": 3.76, "gap_type": "direct", "valence_top_at": "Γ", "conduction_bottom_at": "Γ", "least_direct_gap_eV": 3.76, "band_gap_with_spin_orbit_eV": 3.72, "least_direct_gap_with_spin_orbit_eV": 3.72}, "ground_state": {"method": "r²SCAN", "program": "dft", "energy_above_hull_meV_per_atom": 23, "band_gap_eV": 3.39, "band_gap_with_spin_orbit_eV": 3.37, "magnetic_order": "none"}, "run_times": {"this_property": ["HSE06 single point with band energies (12 atoms, 30 k-points, bands at 6 k-points): 10 s on 16 vCPUs (Intel Xeon).", "HSE06 single point (12 atoms, 16 k-points): 8 s on 16 vCPUs (Intel Xeon).", "HSE06+SOC single point (12 atoms, 16 k-points): 3.3 min on 16 vCPUs (Intel Xeon).", "Together these used 57 vCPU-minutes."]}}